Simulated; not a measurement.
{"formula": "Ca2Pd3O8", "space_group": "R-3m", "property": "orbital make-up of the electronic states", "method": {"name": "r²SCAN, with Löwdin's projections of the states", "program": "our DFT code", "known_error": "In our tests on 61 crystals, our DFT code and VASP agreed within 0.05 eV on a centre and 1 point on a share nine times in ten, but another choice of orbitals often changes a share by 10 to 60% of itself, and typically moves a centre by 0.1 eV, or by 0.3 for an early metal's d and 0.7 for a metal's p."}, "notes": ["Our DFT code projects the states on free atoms' orbitals, made orthogonal by Löwdin's method, and our own script averages over energy, so counts and shares are approximate.", "A shell's centre is the mean energy of the middle 80% of its filled states, over all its element's atoms, and its marks are the means around their 10% and 90% points. Its count includes its share of the bonds, so a formally empty shell has one too.", "What a shell has below the lowest energy that is counted, as in the 2s bands of N, O and F, is left out, so its count can be short.", "Energies are from the valence-band top, and states are counted down to −12 eV. A shell may have gaps between its marks, so its centre is a mean and needn't be a level. Weight in a distant band can pull a mark far out, and the centre too.", "The shares of the highest filled and the lowest empty state are means over any states that are degenerate with them. Those within 0.3 eV can differ, since a flatter band nearby can outweigh that state.", "The rest of the states lies in shells that aren't named, such as most elements' outer s, or in no orbital, as between the atoms. Most metals' empty p shells aren't projected on, so their neighbours' counts and shares take in part of that weight.", "The empty d shell of Ca is projected on for the shares, and not for the counts.", "The d shell of Ca is wide enough to take in part of the neighbours' states, so its weight in the filled states can be too high.", "The remaining notes are on the crystal's structure and ground state.", "In our tests on compounds of Rh, Ir, Pd, Pt or Au with oxygen or a halogen, the gap in r²SCAN was typically 30 to 50% narrower than HSE06's, which may itself be too wide."], "caution": "The crystal's structure or ground state is in some doubt; see the notes after the results.", "values": {"filled_shells": {"Pd 4d": {"electrons_per_atom": 7.9, "centre_eV": -3.83, "lower_mark_eV": -6.2, "upper_mark_eV": -0.9}, "O 2p": {"electrons_per_atom": 4.9, "centre_eV": -2.94, "lower_mark_eV": -5.9, "upper_mark_eV": -0.7}}, "shares_within_0.3_eV_of_the_valence_band_top_percent": {"O 2p": 60, "Pd 4d": 34, "Ca 3d": 2, "the rest": 4}, "shares_within_0.3_eV_of_the_conduction_band_bottom_percent": {"Pd 4d": 47, "O 2p": 40, "Ca 3d": 4, "the rest": 9}, "shares_of_the_highest_filled_state_percent": {"O 2p": 58, "Pd 4d": 37, "Ca 3d": 1, "the rest": 5}, "shares_of_the_lowest_empty_state_percent": {"Pd 4d": 48, "O 2p": 36, "Ca 3d": 5, "the rest": 11}}, "structure": {"cell": {"a": 6.118, "c": 15.475}, "sites": [["Ca", "6c", 0, 0, 0.3531], ["Pd", "9d", 0.5, 0, 0.5], ["O", "6c", 0, 0, 0.103], ["O", "18h", 0.1499, 0.8501, 0.2375]], "relaxed_in": "r²SCAN", "starting_structure": "a guess, made by putting other elements into another crystal's structure, and relaxing or resizing it with learned potentials"}, "ground_state": {"method": "r²SCAN", "program": "our DFT code", "energy_above_hull_meV_per_atom": 0, "magnetic_order": "none"}, "notes_on_the_results": {"notes": ["The remaining notes are on the crystal's structure and ground state.", "Learned potentials relaxed some other structures of this formula and put them higher, and DFT didn't calculate them, so one may still be lower."]}, "run_times": {"this_property": ["Our DFT code, r²SCAN single point with density of states, 2 runs (13 atoms, 5×5×5 k-mesh, 11×11×11 k-mesh for the density of states): 10 to 15 s each on 16 vCPUs (AMD EPYC).", "Of these, the runs added for the analysis of the shells (methods run: r²SCAN) used 4.0 vCPU-minutes.", "Of these, the runs added for the analysis of the band edges (methods run: r²SCAN) used 2.7 vCPU-minutes.", "A calculation may also rest on runs that weren't added for it."]}}